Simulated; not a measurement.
{"series": "Competing phases: a (hkl) superlattice of perovskite BaTiO₃ and BaZrO₃, with 1 and 1 planes of cations in turn, stress-free", "what_changes": "the layers' plane", "about": "These values are gathered from the members' own records, and the series may have further members that aren't given here. A pair of members is compared in the methods that have both. The methods disagree on it if two put it in opposite orders, each by more than any stated margin, and it's otherwise too close to tell if one is within that margin. Signs are counted likewise. A percentage is null where the mean size is within the margin. Agreement between methods doesn't show that they're right.", "quantities": [{"quantity": "its energy over the compounds into which it could split, in meV per formula unit", "methods_and_checks": ["DFT in VASP at 0 K, in small ordered cells, from structures that the learned potential PET-MAD proposed. Each functional has its own relaxations, but for HSE06, which is on the r²SCAN+rVV10 structures. For such cells it has no check against measurements."], "members": [{"member": "(001)", "r²SCAN+rVV10": 26.6, "PBEsol": 31.2, "LDA": 48.1, "HSE06": 11.3}, {"member": "(110)", "r²SCAN+rVV10": 1.2, "PBEsol": 5.7, "LDA": 14.4, "HSE06": -7.0}, {"member": "(111)", "r²SCAN+rVV10": -7.9, "PBEsol": -3.2, "LDA": -11.6, "HSE06": 0.2}], "agreement": {"margin": 1.5, "all methods": {"on_each_member's_sign": {"agree": 1, "disagree": 1, "too_close_to_tell": 1}, "on_each_pair's_order": {"agree": 2, "disagree": 1}}, "PBEsol against r²SCAN+rVV10": {"on_each_member's_sign": {"agree": 2, "disagree": 0, "too_close_to_tell": 1}, "on_each_pair's_order": {"agree": 3, "disagree": 0}, "mean_difference": 4.6, "mean_absolute_difference_as_percent_of_the_mean_size": 38.7, "mean_absolute_difference_in_changes_between_members_as_percent_of_their_mean_size": 0.6}, "LDA against r²SCAN+rVV10": {"on_each_member's_sign": {"agree": 2, "disagree": 0, "too_close_to_tell": 1}, "on_each_pair's_order": {"agree": 3, "disagree": 0}, "mean_difference": 10.3, "mean_absolute_difference_as_percent_of_the_mean_size": 107.6, "mean_absolute_difference_in_changes_between_members_as_percent_of_their_mean_size": 73.0}, "HSE06 against r²SCAN+rVV10": {"on_each_member's_sign": {"agree": 1, "disagree": 0, "too_close_to_tell": 2}, "on_each_pair's_order": {"agree": 2, "disagree": 1}, "mean_difference": -5.13, "mean_absolute_difference_as_percent_of_the_mean_size": 88.5, "mean_absolute_difference_in_changes_between_members_as_percent_of_their_mean_size": 67.8}}}]}